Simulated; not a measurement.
{"formula": "Sc3PtGa3", "space_group": "C2/m", "property": "orbital make-up of the electronic states", "method": {"name": "r²SCAN, with Löwdin's projections of the states", "program": "our DFT code", "known_error": "In our tests on 61 crystals, our DFT code and VASP agreed within 0.05 eV on a centre and 1 point on a share nine times in ten, but another choice of orbitals often changes a share by 10 to 60% of itself, and typically moves a centre by 0.1 eV, or by 0.3 for an early metal's d and 0.7 for a metal's p."}, "notes": ["Our DFT code projects the states on free atoms' orbitals, made orthogonal by Löwdin's method, and our own script averages over energy, so counts and shares are approximate.", "A shell's centre is the mean energy of the middle 80% of its filled states, over all its element's atoms, and its marks are the means around their 10% and 90% points. Its count includes its share of the bonds, so a formally empty shell has one too.", "Energies are from the Fermi level, and states are counted down to −12 eV, or −17 for Sc 3d, Ga 4s and Ga 4p. A shell may have gaps between its marks, so its centre is a mean and needn't be a level. Weight in a distant band can pull a mark far out, and the centre too.", "Densities of states are of both spins, and are converged to about 5%, except beside narrow peaks and in dips. Those at the Fermi level are averaged over about 0.1 eV, so beside a steep edge they take in its tail.", "The rest of the states lies in shells that aren't named, such as most elements' outer s, or in no orbital, as between the atoms. Most metals' empty p shells aren't projected on, so their neighbours' counts and shares take in part of that weight.", "The d shell of Sc is wide enough to take in part of the neighbours' states, so its weight in the filled states and at the Fermi level can be too high.", "These states are calculated without spin–orbit coupling, which would split Pt 5d."], "values": {"filled_shells": {"Sc 3d": {"electrons_per_atom": 1.7, "centre_eV": -1.72, "lower_mark_eV": -5.4, "upper_mark_eV": -0.3}, "Pt 5d": {"electrons_per_atom": 8.9, "centre_eV": -3.84, "lower_mark_eV": -5.2, "upper_mark_eV": -2.4}, "Ga 4s": {"electrons_per_atom": 1.2, "centre_eV": -6.59, "lower_mark_eV": -8.8, "upper_mark_eV": -2.4}, "Ga 4p": {"electrons_per_atom": 2.6, "centre_eV": -2.47, "lower_mark_eV": -6.3, "upper_mark_eV": -0.5}}, "states_at_the_fermi_level_per_eV_per_atom": 0.48, "mean_states_per_eV_per_atom_in_ranges_from_the_fermi_level": {"−1.5 to 0 eV": 0.68, "−0.3 to 0 eV": 0.46, "0 to 0.3 eV": 0.51, "0 to 1.5 eV": 0.63}, "shares_at_the_fermi_level_percent": {"Sc 3d": 63, "Ga 4p": 24, "Pt 5d": 6, "Ga 4s": 1, "the rest": 6}, "states_at_the_fermi_level_per_eV_per_atom_of_its_element": {"Sc 3d": 0.71, "Pt 5d": 0.2, "Ga 4s": 0.015, "Ga 4p": 0.27}}, "structure": {"cell": {"a": 10.087, "b": 4.115, "c": 13.513, "beta": 108.61}, "sites": [["Sc", "4i", 0.0268, 0, 0.3786], ["Sc", "4i", 0.1054, 0, 0.9255], ["Sc", "4i", 0.2311, 0, 0.2313], ["Pt", "4i", 0.2581, 0, 0.6193], ["Ga", "4i", 0.3651, 0, 0.464], ["Ga", "4i", 0.3873, 0, 0.925], ["Ga", "4i", 0.4844, 0, 0.7739]], "relaxed_in": "r²SCAN", "starting_structure": "a guess, made by putting other elements into a known structure and scaling its cell"}, "ground_state": {"method": "r²SCAN", "program": "our DFT code", "energy_above_hull_meV_per_atom": 25, "magnetic_order": "none"}, "notes_on_the_results": {"notes": ["Within 1.5 eV of the Fermi level the density of states, per eV and atom and averaged over about 0.1 eV, is highest (0.83) at −0.70 eV. Within 1.5 eV of the Fermi level it is lowest (0.42) at −0.10 eV."]}, "run_times": {"this_property": ["Our DFT code, r²SCAN single point with density of states (14 atoms, 10×10×10 k-mesh, 18×18×18 k-mesh for the density of states): 4.8 min on 16 vCPUs (AMD EPYC)."]}}